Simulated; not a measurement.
{"formula": "La3Y13O24", "space_group": "C2", "property": "lattice thermal conductivity", "of": {"temperature_K": 300}, "method": {"name": "the phonons' Boltzmann equation with three-phonon, four-phonon and isotope scattering, and wave-like tunnelling between branches, on forces from r²SCAN", "program": "The DFT code, phono3py 4.13 and FourPhonon 1.3, with our own scripts for the force constants", "known_error": "In our test of r²SCAN near 300 K on 44 crystals that are bonded in three dimensions, it lay typically 13% above single crystals' measured values and 50% above polycrystals', and one in ten was off by a factor of 2."}, "notes": ["La and Y are ordered here on sites with like surroundings, over which a real sample may mix them at random. The conductivity is the ordered model's. Scattering by disorder is left out, so the disordered alloy's may be several times lower, above all where it mixes unlike masses.", "The conductivity is a mean over directions, for the perfect lattice as it is at 0 K, whether or not that survives to this temperature.", "The force constants were fitted to the forces in 142 randomly displaced supercells, with Born charges found by perturbation theory with r²SCAN.", "The strongest bonds set the cubic forces' share, which says little of a loosely held atom.", "The carriers' medians are weighted by the heat that each mode carries, and that of the free path needn't be the product of the other two. These medians follow whichever modes still carry the heat, so more scattering can raise them.", "Branches are counted from the lowest at each wavevector.", "The phonons' mesh has 150 wavevectors, and a listed mode's share of the heat is that of all its equivalent wavevectors together. The modes nearest Γ also stand for the longer waves that the mesh misses, so their shares, and those of the lowest frequencies, depend on the mesh.", "Tunnelling between branches is in the conductivity, and is left out of the shares of the heat and of the medians.", "An element's sites are numbered in the order in which the structure lists them.", "Wavevectors q are in the reciprocal axes of the conventional cell.", "The remaining notes are on the crystal's structure and ground state.", "The gap in r²SCAN is typically 20 to 30% too narrow, by our tests."], "values": {"conductivity_W_per_m_K": 8.0, "conductivity_by_axis_W_per_m_K": {"a": 7.9, "b": 7.8, "c": 8.2}, "principal_conductivities_W_per_m_K": [7.8, 7.9, 8.4], "isotopically_pure_conductivity_W_per_m_K": 8.0, "conductivity_in_100_nm_grains_W_per_m_K": 4.1, "conductivity_by_axis_within_one_100_nm_grain_W_per_m_K": {"a": 4.1, "b": 3.9, "c": 4.2}, "frequency_below_which_heat_is_carried_in_100_nm_grains_cm-1": {"50%": 67, "90%": 161}, "percent_of_heat_by_the_lowest_three_branches_in_100_nm_grains": 64, "lattice_thermal_diffusivity_mm2_per_s": 3.7, "isochoric_heat_capacity_MJ_per_m3_K": 2.19, "heat_carriers": {"median_free_path_nm": 110, "median_speed_km_per_s": 3.2, "median_lifetime_ps": 29, "percent_of_heat_capacity_that_carries_half_the_heat": 0.42}, "frequency_below_which_heat_is_carried_cm-1": {"50%": 54, "90%": 108}, "percent_of_heat_by_frequency_cm-1": {"0 to 40": 31, "40 to 60": 25, "60 to 80": 25, "80 to 100": 8, "100 to 120": 3, "120 to 140": 2, "140 to 160": 1, "over 160": 5}, "percent_of_heat_by_branch": {"1": 29, "2": 25, "3": 27, "4": 3, "5": 2, "6": 1, "7 to 120": 13}, "modes_that_carry_the_most_heat": [{"branch": 3, "at": "q = (0, 1/5, 0)", "equivalent_wavevectors": 2, "frequency_cm-1": 39, "speed_km_per_s": 6.2, "lifetime_ps": 77, "percent_of_heat": 5.0}, {"branch": 3, "at": "q = (1/3, 0, −1/5)", "equivalent_wavevectors": 2, "frequency_cm-1": 48, "speed_km_per_s": 6.3, "lifetime_ps": 42, "percent_of_heat": 3.6}, {"branch": 3, "at": "q = (1/3, 1/5, −1/5)", "equivalent_wavevectors": 4, "frequency_cm-1": 62, "speed_km_per_s": 6.0, "lifetime_ps": 24, "percent_of_heat": 3.1}, {"branch": 3, "at": "q = (0, 0, 1/5)", "equivalent_wavevectors": 2, "frequency_cm-1": 57, "speed_km_per_s": 6.3, "lifetime_ps": 29, "percent_of_heat": 3.0}, {"branch": 1, "at": "q = (1/3, 0, −1/5)", "equivalent_wavevectors": 2, "frequency_cm-1": 23, "speed_km_per_s": 3.2, "lifetime_ps": 130, "percent_of_heat": 2.8}, {"branch": 3, "at": "q = (1/3, 0, 0)", "equivalent_wavevectors": 2, "frequency_cm-1": 65, "speed_km_per_s": 6.1, "lifetime_ps": 33, "percent_of_heat": 2.8}, {"branch": 3, "at": "q = (0, 1/5, 1/5)", "equivalent_wavevectors": 4, "frequency_cm-1": 70, "speed_km_per_s": 6.1, "lifetime_ps": 19, "percent_of_heat": 2.8}, {"branch": 1, "at": "q = (1/3, 1/5, −1/5)", "equivalent_wavevectors": 4, "frequency_cm-1": 31, "speed_km_per_s": 3.1, "lifetime_ps": 80, "percent_of_heat": 2.7}], "heat_capacity_weighted_anharmonic_linewidth_percent_of_frequency": 1.6, "cubic_forces_at_classical_thermal_displacements_percent_of_harmonic": 15, "four_phonon_percent_of_heat_carrying_phonons_scattering": 2, "tunnelling_percent_of_conductivity": 8}, "structure": {"cell": {"a": 15.157, "b": 10.759, "c": 10.746, "beta": 134.78}, "sites": [["La", "2a", 0, 0, 0], ["La", "4c", 0.2199, 0.5264, 0.9707], ["Y", "2a", 0, 0.4899, 0], ["Y", "2b", 0, 0.0599, 0.5], ["Y", "2b", 0, 0.5624, 0.5], ["Y", "4c", 0.0048, 0.7742, 0.2538], ["Y", "4c", 0.0065, 0.2806, 0.2618], ["Y", "4c", 0.2191, 0.0282, 0.4716], ["Y", "4c", 0.2476, 0.7792, 0.7123], ["Y", "4c", 0.2492, 0.2751, 0.7792], ["O", "4c", 0.0971, 0.406, 0.7005], ["O", "4c", 0.0968, 0.6467, 0.9926], ["O", "4c", 0.098, 0.9076, 0.4873], ["O", "4c", 0.1056, 0.153, 0.2232], ["O", "4c", 0.1229, 0.1422, 0.771], ["O", "4c", 0.1275, 0.9043, 0.9759], ["O", "4c", 0.1298, 0.636, 0.478], ["O", "4c", 0.131, 0.4204, 0.2822], ["O", "4c", 0.1329, 0.3649, 0.0162], ["O", "4c", 0.134, 0.6855, 0.7497], ["O", "4c", 0.1421, 0.1761, 0.5242], ["O", "4c", 0.1487, 0.8749, 0.2736]], "relaxed_in": "r²SCAN", "starting_structure": "a guess, made by putting other elements into another crystal's structure, and relaxing or resizing it with learned potentials"}, "ground_state": {"method": "r²SCAN", "program": "dft", "energy_above_hull_meV_per_atom": 17, "magnetic_order": "none"}, "notes_on_the_results": {"notes": ["The direction of the lowest principal value lies along b.", "The conductivity would be 2% higher without four-phonon scattering, and unchanged in the relaxation-time approximation.", "Our own correction for the longest sound waves, which phono3py's mesh samples poorly, gives 19% of the conductivity.", "The grains' walls are taken to scatter every phonon. The conductivity in grains includes 0.61 W/(m K) of tunnelling, which was calculated again with the walls' scattering added to the modes' widths. The values by axis within one grain include tunnelling.", "Tunnelling isn't calculated again for the mean values without four-phonon scattering and with one isotope of each element, but is held at 0.61 W/(m K).", "By the fitted force constants, the lowest optical mode at Γ is 91 cm⁻¹, with 67% of its kinetic energy on La (65% on La2) and 27% on Y; and the lowest mode of the waves that double the cell, at q = (0, 0, 1/2), is 62 cm⁻¹, moving the atoms mostly along a, with 48% of its kinetic energy on La (32% on La2 and 16% on La1), 39% on Y and 13% on O. A mode can be low because its atoms are heavy, so these shares needn't show which atom is held most loosely.", "A separate calculation of its harmonic spectrum, by frozen waves, found no imaginary mode at its own wavevectors."]}, "run_times": {"this_property": ["Drawing of randomly displaced supercells: 16 s on 4 vCPUs (Intel Xeon).", "r²SCAN single point, 146 runs: from 9 s (120 atoms, 2 k-points) to 76 s (200 atoms, 4 k-points) on 16 vCPUs, summing to 68 min.", "r²SCAN DFPT permittivity and Born charges with their ground state (40 atoms, 24 k-points, further k-points of its own for the field's response): 36 s on 16 vCPUs (AMD EPYC).", "phono3py and FourPhonon, phonon Boltzmann transport with three-phonon scattering and randomly sampled four-phonon processes, after a fit of force constants to given forces (40 atoms, 150 three-phonon q-points): 56 min on 16 vCPUs (Intel Xeon).", "Together these used 33 vCPU-hours."]}}